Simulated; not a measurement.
{"formula": "SrGa2P2", "space_group": "P2_1/c", "property": "orbital make-up of the electronic states", "method": {"name": "r²SCAN, with Löwdin's projections of the states", "program": "our DFT code", "known_error": "In our tests on 61 crystals, our DFT code and VASP agreed within 0.05 eV on a centre and 1 point on a share nine times in ten, but another choice of orbitals often changes a share by 10 to 60% of itself, and typically moves a centre by 0.1 eV, or by 0.3 for an early metal's d and 0.7 for a metal's p."}, "notes": ["Our DFT code projects the states on free atoms' orbitals, made orthogonal by Löwdin's method, and our own script averages over energy, so counts and shares are approximate.", "A shell's centre is the mean energy of the middle 80% of its filled states, over all its element's atoms, and its marks are the means around their 10% and 90% points. Its count includes its share of the bonds, so a formally empty shell has one too.", "Energies are from the valence-band top, and states are counted down to −17 eV. A shell may have gaps between its marks, so its centre is a mean and needn't be a level. Weight in a distant band can pull a mark far out, and the centre too.", "The shares of the highest filled and the lowest empty state are means over any states that are degenerate with them. Those within 0.3 eV can differ, since a flatter band nearby can outweigh that state.", "The rest of the states lies in shells that aren't named, such as most elements' outer s, or in no orbital, as between the atoms. Most metals' empty p shells aren't projected on, so their neighbours' counts and shares take in part of that weight.", "The empty d shell of Sr is projected on for the shares, and not for the counts.", "The d shell of Sr is wide enough to take in part of the neighbours' states, so its weight in the filled states can be too high.", "The remaining notes are on the crystal's structure and ground state.", "The gap in r²SCAN is typically 20 to 30% too narrow, by our tests."], "caution": "The crystal's structure or ground state is in some doubt; see the notes after the results.", "values": {"filled_shells": {"Ga 4s": {"electrons_per_atom": 1.1, "centre_eV": -6.72, "lower_mark_eV": -11.7, "upper_mark_eV": -2.6}, "Ga 4p": {"electrons_per_atom": 1.9, "centre_eV": null, "lower_mark_eV": null, "upper_mark_eV": -1.0}, "P 3p": {"electrons_per_atom": 4.1, "centre_eV": -2.62, "lower_mark_eV": -5.7, "upper_mark_eV": -0.8}}, "shares_within_0.3_eV_of_the_valence_band_top_percent": {"P 3p": 57, "Ga 4p": 25, "Sr 4d": 8, "Ga 4s": 6, "the rest": 4}, "shares_within_0.3_eV_of_the_conduction_band_bottom_percent": {"Ga 4p": 24, "Sr 4d": 23, "Ga 4s": 18, "P 3p": 13, "the rest": 21}, "shares_of_the_highest_filled_state_percent": {"P 3p": 61, "Ga 4p": 26, "Ga 4s": 5, "Sr 4d": 4, "the rest": 4}, "shares_of_the_lowest_empty_state_percent": {"Ga 4p": 46, "Sr 4d": 7, "P 3p": 5, "Ga 4s": 4, "the rest": 39}}, "structure": {"cell": {"a": 7.178, "b": 9.555, "c": 7.274, "beta": 115.42}, "sites": [["Sr", "4e", 0.0742, 0.1086, 0.2752], ["Ga", "4e", 0.4341, 0.0129, 0.7612], ["Ga", "4e", 0.4412, 0.7123, 0.8675], ["P", "4e", 0.2302, 0.6759, 0.0443], ["P", "4e", 0.2834, 0.111, 0.9716]], "relaxed_in": "r²SCAN", "starting_structure": "a guess, made by putting other elements into another crystal's structure, and relaxing or resizing it with learned potentials"}, "ground_state": {"method": "r²SCAN", "program": "our DFT code", "energy_above_hull_meV_per_atom": 35, "magnetic_order": "none"}, "notes_on_the_results": {"notes": ["Part of Ga 4p lies far down, among the s bands, which pull its lower mark down to −10.8 eV, and can pull its centre too, which comes out at −4.50 eV, so neither is given as a value.", "The remaining notes are on the crystal's structure and ground state.", "The crystal lies 35 meV per atom above another structure of this formula, one built by analogy with a form of SrGa₂As₂, in space group P2/m."]}, "run_times": {"this_property": ["Our DFT code, r²SCAN single point with density of states, 2 runs (20 atoms, 48 k-points, 486-point k-mesh for the density of states): 69 to 99 s each on 16 vCPUs (Intel Xeon).", "Of these, the runs added for the analysis of the shells (methods run: r²SCAN) used 26 vCPU-minutes.", "Of these, the runs added for the analysis of the band edges (methods run: r²SCAN) used 18 vCPU-minutes.", "A calculation may also rest on runs that weren't added for it."]}}